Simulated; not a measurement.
{"material": "Fm-3m HfN(100) on Pnnm CaCl₂(100)", "family": "metals on semiconductors and insulators", "design": {"substrate": "CaCl2", "film": "HfN", "fit": 1}, "method": "One abrupt interface between two stoichiometric slabs in vacuum, at 0 K, with the film strained to the substrate. Indices are on the axes of each space group's standard setting. Each crystal was relaxed beforehand in r²SCAN+rVV10 in VASP. The learned potential PET-MAD ranked its faces and endings, and with D3 chose the arrangement, and but for magnetic metals and some other magnets set the film's thinning and inner displacements and each slab's far face, which DFT holds as they are. r²SCAN+rVV10 in our DFT code (PAW, 480 eV, dipole correction) relaxed up to 6 Å on each side of the interface, and the same atoms of each slab alone, for up to three pairs of endings. The values are those of the pair with the highest work of separation less the cost of its two cuts, which is the potential's less what the bare slabs gain in DFT. Band edges are those of the unstrained bulk crystals in HSE06, plus any spin–orbit shift from r²SCAN in VASP, lined up by the atoms' potentials in each slab's middle, and followed to the interface along any field there.", "check_against_measurements": {"summary": "The barriers were compared with published measurements on 249 pairs, whatever face was measured and with a pair's two barriers related by its measured gap, and were 0.45 eV off for electrons and 0.53 for holes (root mean square), with the largest misses on wide gaps. Their differences between two substrates under one metal beat predicting none, though for electrons only narrowly without the gaps of over 5 eV, but those between two metals on one substrate didn't: they were 0.44 eV off against 0.38, though 70% of those measured at 0.2 eV or more had the right sign. The works were compared with those of 62 pairs, mostly from liquid drops on ceramics or glass and then raised by 28% (the median by which the solid metals' calculated surface energies exceed their liquids' measured surface tensions), and were 0.76 J/m² too high on average, most of all on nitrides, SiC and diamond, and their differences were worse than predicting none (1.04 against 0.54 J/m²). The dipole is unchecked. Where two metals' barriers were calculated to differ by 0.65 eV or more, the measured difference was typically a third of that, so a ranking of metals is the calculation's, and may not hold in real contacts. The 25 electron barriers that were calculated at 0.6 eV or less, with 1.5 eV or more for holes, were 0.5 eV too low on average. About a fifth of the library was added after this comparison: most of its magnets, ordered alloys and semimetals, every crystal of over 24 atoms, and those with Pr, Nd or a noble gas. Eleven electron barriers with those metals, seven of them Cr's, were then 0.77 eV off, or 0.43 without Cr on BN, which was 2.2 eV too low. Three more were stopped unfinished.", "properties": {"electron barrier": {"bar": "missed, with an error in a change of substrate of 0.63 eV, against a bar of 0.40 and 1.31 for predicting no change", "least_change_taken_as_resolved": "0.65 eV"}, "hole barrier": {"bar": "missed, with an error in a change of substrate of 0.80 eV, against a bar of 0.40 and 1.71 for predicting no change", "least_change_taken_as_resolved": "0.8 eV"}}, "failed": {"a barrier's change between two metals on one substrate": "an error of 0.44 eV, against a bar of 0.40 and 0.38 for predicting no change", "work of separation": "an error in a change of 1.04 J/m², against a bar of 0.45 and 0.54 for predicting no change"}}, "known_limit": "Against measurements of liquid metals on crystals with a gap, this method's works of separation did worse than predicting no change. They are those of ideal, clean faces, and can be many times the measured ones, above all on diamond, SiC and nitrides.", "warnings": ["Nothing tests how far the two crystals would react in time, or whether this interface could be grown. Other faces, endings or oxygen contents can give very different values."], "caution": "Some of these results are doubtful; see the notes after them.", "substrate": {"formula": "CaCl2", "space_group": "Pnnm", "lattice_lengths_A": [6.204, 6.471, 4.142], "face": "(100)", "cells_in_the_ending": 1, "outer_planes_before_relaxing": "Cl, Ca at 1.4 Å, Cl₂ at 3.0 Å (the cut goes through a plane of Cl₂, and leaves it partly filled, with Cl)", "on_the_relaxed_bare_face": "each element's outermost atom lies at a depth of 0.0 Å for Cl and 1.6 Å for Ca", "hse06_gap_eV": 7.04, "r2scan_rvv10_gap_without_spin_orbit_coupling_eV": 6.0, "spin_orbit_coupling_included": false, "bare_ionisation_energy_eV": 9.35, "bare_electron_affinity_eV": 2.31}, "film": {"formula": "HfN", "space_group": "Fm-3m", "lattice_lengths_A": [4.514, 4.514, 4.514], "face": "(100)", "cells_in_the_ending": 1, "outer_planes_before_relaxing": "HfN, HfN at 2.3 Å", "on_the_relaxed_bare_face": "each element's outermost atom lies at a depth of 0.0 Å for N and 0.2 Å for Hf", "note": "The lattice lengths are the unstrained crystal's, and the bare levels the strained film's.", "bare_work_function_eV": 2.17}, "fit": "8 cells of HfN(100) on 3 of CaCl₂(100), with [011] along [010], in 80.4 Å² and 150 atoms; the film is strained by +1.4% and −2.7% in the plane and +0.4% along its normal", "values": {"electron_barrier_eV": 1.88, "hole_barrier_eV": 5.17, "work_of_separation_J_per_m2": 0.53, "shortest_distance_across_A": 2.66, "interface_dipole_eV": -2.02}, "standard_errors": {}, "definitions": {"electron_barrier_eV": "The substrate's conduction edge less the Fermi level.", "hole_barrier_eV": "The Fermi level less the substrate's valence edge.", "work_of_separation_J_per_m2": "The energy to part the interface into two relaxed slabs, with the film still strained.", "shortest_distance_across_A": "The shortest distance between an atom of the substrate and one of the film.", "interface_dipole_eV": "How far joining raises the film's levels against the substrate's, from where a common vacuum level puts them."}, "search": ["the learned potential PET-MAD, with D3's dispersion, relaxed 32 placings, and has a work of separation of 0.50 J/m² for this one", "CaCl₂ ends, before relaxing and in one cell of its face, in Cl, Ca at 1.4 Å, Cl₂ at 3.0 Å (the cut goes through a plane of Cl₂, and leaves it partly filled, with Cl)", "HfN ends, before relaxing and in one cell of its face, in HfN, HfN at 2.3 Å"], "other_endings": [], "bonding": "shortest distance across 2.66 Å (Hf–Cl, the film's atom first); contacts within 1.17 times their covalent radii and 0.7 Å of both atoms' shortest: Hf–Cl 3.7 per nm² at 2.66–2.75 Å, Hf–Ca 2.5 per nm² at 3.91–3.99 Å", "structure": {"cell_A": [[0.0, 6.471, 0.0], [-12.427, 0.0, 0.0], [0.0, 0.0, 46.08]], "symbols": "Cl Ca Cl Cl Ca Cl Cl Ca Cl Cl Ca Cl Cl Ca Cl Cl Ca Cl Cl Ca Cl Cl Ca Cl Cl Ca Cl Cl Ca Cl Cl Ca Cl Cl Ca Cl Cl Ca Cl Cl Ca Cl Cl Ca Cl Cl Ca Cl Cl Ca Cl Cl Ca Cl Hf N Hf N Hf N Hf N Hf N Hf N Hf N Hf N Hf N Hf N Hf N Hf N Hf N Hf N Hf N Hf N Hf N Hf N Hf N Hf N Hf N Hf N Hf N Hf N Hf N Hf N Hf N Hf N Hf N Hf N Hf N Hf N Hf N Hf N Hf N Hf N Hf N Hf N Hf N Hf N Hf N Hf N Hf N Hf N Hf N Hf N Hf N Hf N", "substrate_atoms": 54, "positions_from_the_learned_potential_A": [[-8.29, 2.68, 6.98], [-6.22, 3.17, 8.55], [-8.29, 4.24, 10.07], [-6.22, 0.93, 10.1], [-8.29, 6.45, 11.65], [-6.21, 5.39, 13.07], [-8.28, 2.16, 13.33], [-6.21, 3.24, 14.75], [-8.28, 4.32, 16.17], [-6.21, 1.08, 16.43], [-8.28, 0.0, 17.85], [-6.21, 5.39, 19.28], [-8.28, 2.16, 19.53], [-6.22, 3.25, 20.9], [-8.28, 4.53, 22.22], [-6.26, 1.51, 23.16], [-8.28, 6.38, 24.11], [-6.01, 4.99, 25.06], [-4.15, 2.68, 6.98], [-2.07, 3.17, 8.55], [-4.14, 4.24, 10.07], [-2.07, 0.93, 10.1], [-4.14, 6.45, 11.65], [-2.07, 5.39, 13.07], [-4.14, 2.16, 13.33], [-2.07, 3.24, 14.75], [-4.14, 4.32, 16.17], [-2.07, 1.08, 16.43], [-4.14, 0.0, 17.85], [-2.07, 5.39, 19.28], [-4.14, 2.16, 19.53], [-2.07, 3.27, 20.86], [-4.14, 4.57, 22.1], [-2.07, 1.58, 23.08], [-4.1, 0.0, 23.94], [-2.07, 4.99, 24.99], [-0.0, 2.68, 6.98], [-10.36, 3.17, 8.55], [-0.0, 4.24, 10.07], [-10.36, 0.93, 10.1], [-0.0, 6.45, 11.65], [-10.36, 5.39, 13.07], [0.0, 2.16, 13.33], [-10.36, 3.24, 14.75], [0.0, 4.32, 16.17], [-10.36, 1.08, 16.43], [0.0, 0.0, 17.85], [-10.36, 5.39, 19.28], [0.0, 2.16, 19.53], [-10.35, 3.25, 20.9], [-0.0, 4.56, 22.1], [-10.3, 1.5, 23.16], [-0.03, 0.0, 23.93], [-10.56, 4.98, 25.05], [-9.83, 0.16, 38.9], [-11.38, 5.02, 39.1], [-11.39, 5.01, 36.73], [-9.83, 0.16, 36.75], [-9.84, 0.16, 34.48], [-11.39, 5.02, 34.48], [-11.4, 5.02, 32.2], [-9.84, 0.16, 32.25], [-9.85, 0.15, 29.99], [-11.39, 5.01, 29.91], [-11.35, 5.01, 27.72], [-9.81, 0.17, 27.68], [-6.73, 0.16, 38.9], [-8.28, 5.02, 39.1], [-8.28, 5.01, 36.73], [-6.73, 0.16, 36.75], [-6.73, 0.16, 34.48], [-8.28, 5.02, 34.48], [-8.28, 5.02, 32.21], [-6.73, 0.16, 32.25], [-6.72, 0.15, 29.99], [-8.28, 5.01, 29.95], [-8.28, 5.0, 27.84], [-6.75, 0.17, 27.67], [-3.62, 0.16, 38.9], [-5.17, 5.02, 39.1], [-5.18, 5.01, 36.73], [-3.62, 0.16, 36.75], [-3.62, 0.16, 34.48], [-5.18, 5.02, 34.48], [-5.17, 5.02, 32.2], [-3.62, 0.16, 32.23], [-3.62, 0.14, 29.94], [-5.17, 5.01, 29.91], [-5.21, 5.01, 27.72], [-3.64, 0.17, 27.57], [-0.51, 0.16, 38.9], [-2.06, 5.02, 39.1], [-2.07, 5.01, 36.73], [-0.51, 0.16, 36.75], [-0.52, 0.16, 34.48], [-2.07, 5.02, 34.48], [-2.07, 5.02, 32.19], [-0.52, 0.16, 32.23], [-0.52, 0.14, 29.95], [-2.07, 5.01, 29.9], [-2.07, 5.01, 27.67], [-0.49, 0.17, 27.57], [-9.83, 3.4, 38.9], [-11.38, 1.78, 39.1], [-11.39, 1.78, 36.73], [-9.83, 3.4, 36.75], [-9.84, 3.4, 34.48], [-11.39, 1.78, 34.48], [-11.4, 1.78, 32.2], [-9.84, 3.4, 32.26], [-9.85, 3.4, 30.0], [-11.4, 1.78, 29.93], [-11.38, 1.78, 27.81], [-9.82, 3.38, 27.69], [-6.73, 3.4, 38.9], [-8.28, 1.78, 39.1], [-8.28, 1.78, 36.73], [-6.73, 3.4, 36.75], [-6.73, 3.4, 34.48], [-8.28, 1.78, 34.48], [-8.28, 1.78, 32.21], [-6.73, 3.4, 32.26], [-6.72, 3.4, 30.0], [-8.28, 1.78, 29.95], [-8.28, 1.78, 27.83], [-6.74, 3.38, 27.69], [-3.62, 3.4, 38.9], [-5.17, 1.78, 39.1], [-5.18, 1.78, 36.73], [-3.62, 3.4, 36.75], [-3.62, 3.4, 34.48], [-5.18, 1.78, 34.48], [-5.17, 1.78, 32.2], [-3.62, 3.4, 32.24], [-3.62, 3.41, 29.96], [-5.17, 1.78, 29.94], [-5.18, 1.78, 27.81], [-3.63, 3.39, 27.62], [-0.51, 3.4, 38.9], [-2.06, 1.78, 39.1], [-2.07, 1.78, 36.73], [-0.51, 3.4, 36.75], [-0.52, 3.4, 34.48], [-2.07, 1.78, 34.48], [-2.07, 1.78, 32.19], [-0.52, 3.4, 32.24], [-0.52, 3.41, 29.96], [-2.07, 1.78, 29.92], [-2.07, 1.78, 27.79], [-0.5, 3.39, 27.62]], "relaxed_positions_A": [[-8.29, 2.68, 6.98], [-6.22, 3.17, 8.55], [-8.29, 4.24, 10.07], [-6.22, 0.93, 10.1], [-8.29, 6.45, 11.65], [-6.21, 5.39, 13.07], [-8.28, 2.16, 13.33], [-6.21, 3.24, 14.75], [-8.28, 4.32, 16.17], [-6.21, 1.08, 16.43], [-8.28, 0.0, 17.85], [-6.21, 5.39, 19.28], [-8.28, 2.16, 19.53], [-6.22, 3.27, 20.96], [-8.28, 4.48, 22.28], [-6.19, 1.28, 22.85], [-8.28, 6.53, 24.13], [-6.06, 4.94, 25.11], [-4.15, 2.68, 6.98], [-2.07, 3.17, 8.55], [-4.14, 4.24, 10.07], [-2.07, 0.93, 10.1], [-4.14, 6.45, 11.65], [-2.07, 5.39, 13.07], [-4.14, 2.16, 13.33], [-2.07, 3.24, 14.75], [-4.14, 4.32, 16.17], [-2.07, 1.08, 16.43], [-4.14, 0.0, 17.85], [-2.07, 5.39, 19.28], [-4.14, 2.16, 19.53], [-2.07, 3.26, 20.94], [-4.13, 4.57, 22.16], [-2.07, 1.43, 23.0], [-4.11, 0.01, 24.11], [-2.07, 4.91, 25.04], [-0.0, 2.68, 6.98], [-10.36, 3.17, 8.55], [-0.0, 4.24, 10.07], [-10.36, 0.93, 10.1], [-0.0, 6.45, 11.65], [-10.36, 5.39, 13.07], [0.0, 2.16, 13.33], [-10.36, 3.24, 14.75], [0.0, 4.32, 16.17], [-10.36, 1.08, 16.43], [0.0, 0.0, 17.85], [-10.36, 5.39, 19.28], [0.0, 2.16, 19.53], [-10.35, 3.27, 20.96], [-0.01, 4.57, 22.16], [-10.38, 1.28, 22.85], [-0.03, 0.01, 24.11], [-10.51, 4.94, 25.11], [-9.83, 0.1, 38.88], [-11.38, 4.96, 39.08], [-11.39, 4.95, 36.71], [-9.83, 0.1, 36.73], [-9.84, 0.1, 34.46], [-11.39, 4.96, 34.46], [-11.4, 4.95, 32.15], [-9.84, 0.09, 32.27], [-9.83, 0.12, 30.0], [-11.38, 4.96, 29.88], [-11.36, 4.95, 27.72], [-9.83, 0.09, 27.74], [-6.72, 0.1, 38.88], [-8.28, 4.96, 39.08], [-8.28, 4.95, 36.71], [-6.73, 0.1, 36.73], [-6.73, 0.1, 34.46], [-8.28, 4.96, 34.46], [-8.28, 4.95, 32.16], [-6.73, 0.09, 32.27], [-6.73, 0.12, 30.0], [-8.28, 4.96, 29.89], [-8.28, 4.94, 27.8], [-6.74, 0.09, 27.74], [-3.62, 0.1, 38.88], [-5.17, 4.96, 39.08], [-5.17, 4.95, 36.71], [-3.62, 0.1, 36.73], [-3.62, 0.1, 34.46], [-5.18, 4.96, 34.46], [-5.17, 4.95, 32.15], [-3.62, 0.1, 32.25], [-3.62, 0.1, 29.96], [-5.18, 4.96, 29.88], [-5.2, 4.95, 27.72], [-3.64, 0.1, 27.6], [-0.51, 0.1, 38.88], [-2.06, 4.96, 39.08], [-2.07, 4.95, 36.71], [-0.51, 0.1, 36.73], [-0.52, 0.1, 34.46], [-2.07, 4.96, 34.46], [-2.07, 4.96, 32.14], [-0.52, 0.1, 32.25], [-0.51, 0.1, 29.96], [-2.07, 4.95, 29.87], [-2.07, 4.95, 27.69], [-0.5, 0.1, 27.6], [-9.83, 3.34, 38.88], [-11.38, 1.72, 39.08], [-11.39, 1.72, 36.71], [-9.83, 3.34, 36.73], [-9.84, 3.34, 34.46], [-11.39, 1.72, 34.46], [-11.39, 1.72, 32.15], [-9.84, 3.35, 32.27], [-9.83, 3.32, 30.0], [-11.4, 1.72, 29.83], [-11.38, 1.73, 27.71], [-9.82, 3.33, 27.72], [-6.72, 3.34, 38.88], [-8.28, 1.72, 39.08], [-8.28, 1.72, 36.71], [-6.73, 3.34, 36.73], [-6.73, 3.34, 34.46], [-8.28, 1.72, 34.46], [-8.28, 1.72, 32.17], [-6.72, 3.35, 32.27], [-6.73, 3.32, 30.0], [-8.28, 1.72, 29.83], [-8.28, 1.71, 27.68], [-6.74, 3.33, 27.72], [-3.62, 3.34, 38.88], [-5.17, 1.72, 39.08], [-5.17, 1.72, 36.71], [-3.62, 3.34, 36.73], [-3.62, 3.34, 34.46], [-5.18, 1.72, 34.46], [-5.18, 1.72, 32.15], [-3.62, 3.34, 32.26], [-3.62, 3.34, 29.97], [-5.17, 1.72, 29.83], [-5.19, 1.73, 27.71], [-3.63, 3.34, 27.66], [-0.51, 3.34, 38.88], [-2.06, 1.72, 39.08], [-2.07, 1.72, 36.71], [-0.51, 3.34, 36.73], [-0.52, 3.34, 34.46], [-2.07, 1.72, 34.46], [-2.07, 1.72, 32.14], [-0.52, 3.34, 32.26], [-0.51, 3.34, 29.97], [-2.07, 1.72, 29.82], [-2.07, 1.73, 27.71], [-0.5, 3.34, 27.66]], "largest_force_eV_per_A": 0.029}, "notes_on_the_results": {"warnings": ["CaCl₂'s bare levels, and so the dipole, are those of its partly filled plane, and may be far from a real surface's. So may the line-up, where the crystals hardly bond."]}, "run_times": ["structure search with the learned potential PET-MAD and D3 (150 atoms): 136 s on 16 vCPUs (Intel Xeon).", "r²SCAN+rVV10 potentials and edges of a bulk crystal in our DFT code (6 atoms): 4 s on 16 vCPUs (AMD EPYC).", "HSE06 band edges of a bulk crystal in our DFT code (6 atoms): 8 s on 16 vCPUs (AMD EPYC).", "r²SCAN+rVV10 relaxation of a slab in our DFT code, 3 runs (54 to 150 atoms): 154 to 1,308 s each on 16 vCPUs (AMD EPYC, Intel Xeon).", "r²SCAN+rVV10 single point of a slab in our DFT code (150 atoms): 556 s on 60 vCPUs (AMD EPYC).", "r²SCAN+rVV10 single point of a slab in our DFT code, 2 runs (54 to 96 atoms): 129 to 290 s each on 16 vCPUs (AMD EPYC, Intel Xeon)."]}